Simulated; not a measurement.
{"material": "R-3m RbDyS₂(10-14) on R-3 CaPtF₆(01-12)", "family": "junctions of semiconductors and insulators", "design": {"substrate": "CaPtF6", "film": "RbDyS2", "fit": 1}, "method": "One abrupt interface between two stoichiometric slabs in vacuum, at 0 K, with the film strained to the substrate. Indices are on the axes of each space group's standard setting. Each crystal was relaxed beforehand in r²SCAN+rVV10 in VASP. The learned potential PET-MAD ranked its faces and endings, and with D3 chose the arrangement, and but for magnetic metals and some other magnets set the film's thinning and inner displacements and each slab's far face, which DFT holds as they are. r²SCAN+rVV10 in our DFT code (PAW, 480 eV, dipole correction) relaxed up to 6 Å on each side of the interface, and the same atoms of each slab alone, for up to three pairs of endings. The values are those of the pair with the highest work of separation less the cost of its two cuts, which is the potential's less what the bare slabs gain in DFT. Band edges are those of the unstrained bulk crystals in HSE06, plus any spin–orbit shift from r²SCAN in VASP, lined up by the atoms' potentials in each slab's middle, and followed to the interface along any field there.", "check_against_measurements": {"summary": "The valence offsets were compared with published measurements on 103 pairs, whatever face was measured, and the conduction offsets on 40, many of them derived from measured gaps. They were 0.91 and 0.93 eV off (root mean square). Half of the valence offsets were within 0.38 eV, but 19 missed by over 1 eV, and the worst by 3.9 eV. Sorted afterwards, those with a face that is said to be made neutral by a partly filled plane, or with a warning of a field, did no better than predicting no change, and those with a gap of over 6 eV were about 1.2 eV off. The work and the dipole are unchecked. About a fifth of the library was added after this comparison: most of its magnets, ordered alloys and semimetals, every crystal of over 24 atoms, and those with Pr, Nd or a noble gas.", "properties": {"valence offset": {"bar": "missed, with a mean error in a change of 0.92 eV, against a bar of 0.35 and 1.76 for predicting no change", "least_change_taken_as_resolved": "0.95 eV"}, "conduction offset": {"bar": "missed, with a mean error in a change of 0.70 eV, against a bar of 0.35 and 1.42 for predicting no change", "least_change_taken_as_resolved": "0.95 eV"}}}, "known_limit": "Where our DFT code holds a lanthanide's 4f shell in the core, it uses pslibrary's PAW files with an added f projector. That projector was set by agreement with VASP, so a repeat in VASP isn't wholly independent. Our DFT code often warns that a k-mesh, which is shifted off Γ, lacks the crystal's symmetry. For 107 bulk crystals with that warning, the HSE06 gaps were within 0.1 eV of VASP's. Its effect on the slabs is untested.", "warnings": ["The 4f electrons of Dy are held in the core, as for a trivalent atom, by pslibrary's PAW files with an added f projector that was set by agreement with VASP.", "Nothing tests how far the two crystals would react in time, or whether this interface could be grown. Other faces, endings or oxygen contents can give very different values."], "caution": "Some of these results are doubtful; see the notes after them.", "substrate": {"formula": "CaPtF6", "space_group": "R-3", "lattice_lengths_A": [5.068, 5.068, 14.946], "face": "(01-12)", "cells_in_the_ending": 1, "outer_planes_before_relaxing": "F, F₂ at 1.1 Å, CaPt at 1.7 Å, F₂ at 2.4 Å", "on_the_relaxed_bare_face": "each element's outermost atom lies at a depth of 0.0 Å for F, 1.7 Å for Pt and 1.8 Å for Ca", "hse06_gap_eV": 4.65, "r2scan_rvv10_gap_without_spin_orbit_coupling_eV": 3.16, "spin_orbit_coupling_included": true, "bare_ionisation_energy_eV": 9.25, "bare_electron_affinity_eV": 4.6}, "film": {"formula": "RbDyS2", "space_group": "R-3m", "lattice_lengths_A": [4.041, 4.041, 22.827], "face": "(10-14)", "cells_in_the_ending": 1, "outer_planes_before_relaxing": "RbDyS, S at 0.5 Å, RbDyS at 3.1 Å", "on_the_relaxed_bare_face": "each element's outermost atom lies at a depth of 0.0 Å for Rb, 0.1 Å for S and 0.5 Å for Dy", "note": "The lattice lengths are the unstrained crystal's, and the bare levels the strained film's.", "hse06_gap_eV": 3.14, "r2scan_rvv10_gap_without_spin_orbit_coupling_eV": 2.6, "spin_orbit_coupling_included": true, "bare_ionisation_energy_eV": 5.32, "bare_electron_affinity_eV": 2.18}, "fit": "3 cells of RbDyS₂(10-14) on 4 of CaPtF₆(01-12), with [12-3-1] along [2-1-10], in 117.1 Å² and 244 atoms; the film is strained by +4.8% and +3.3% in the plane and −1.4% along its normal", "values": {"valence_offset_eV": 2.86, "conduction_offset_eV": 1.35, "work_of_separation_J_per_m2": 0.79, "shortest_distance_across_A": 2.24, "interface_dipole_eV": -1.07, "alignment": "staggered (type II), with the lower conduction edge in CaPtF₆ and the higher valence edge in RbDyS₂"}, "standard_errors": {}, "definitions": {"valence_offset_eV": "The film's valence edge less the substrate's.", "conduction_offset_eV": "The film's conduction edge less the substrate's.", "work_of_separation_J_per_m2": "The energy to part the interface into two relaxed slabs, with the film still strained.", "shortest_distance_across_A": "The shortest distance between an atom of the substrate and one of the film.", "interface_dipole_eV": "How far joining raises the film's levels against the substrate's, from where a common vacuum level puts them."}, "search": ["the learned potential PET-MAD, with D3's dispersion, relaxed 32 placings, and has a work of separation of 0.81 J/m² for this one", "CaPtF₆ ends, before relaxing and in one cell of its face, in F, F₂ at 1.1 Å, CaPt at 1.7 Å, F₂ at 2.4 Å", "RbDyS₂ ends, before relaxing and in one cell of its face, in RbDyS, S at 0.5 Å, RbDyS at 3.1 Å", "the potential has no spin, and was given Y in place of Dy"], "other_endings": [], "bonding": "shortest distance across 2.24 Å (Dy–F, the film's atom first); contacts within 1.17 times their covalent radii and 0.7 Å of both atoms' shortest: Dy–F 2.6 per nm² at 2.24–2.41 Å, S–Pt 0.9 per nm² at 2.31 Å, Rb–F 6.0 per nm² at 2.63–3.13 Å, S–Ca 0.9 per nm² at 2.88 Å", "structure": {"cell_A": [[-10.135, 0.0, 0.0], [-5.068, -11.555, 0.0], [0.0, 0.0, 51.84]], "symbols": "F F F Ca Pt F F F F F F Ca Pt F F F F F F Ca Pt F F F F F F Ca Pt F F F F F F Ca Pt F F F F F F Ca Pt F F F F F F Ca Pt F F F F F F Ca Pt F F F F F F Ca Pt F F F F F F Ca Pt F F F F F F Ca Pt F F F F F F Ca Pt F F F F F F Ca Pt F F F F F F Ca Pt F F F F F F Ca Pt F F F F F F Ca Pt F F F F F F Ca Pt F F F F F F Ca Pt F F F F F F Ca Pt F F F F F F Ca Pt F F F S Rb Dy S S Rb Dy S S Rb Dy S S Rb Dy S S Rb Dy S S Rb Dy S S Rb Dy S S Rb Dy S S Rb Dy S S Rb Dy S S Rb Dy S S Rb Dy S S Rb Dy S S Rb Dy S S Rb Dy S S Rb Dy S S Rb Dy S S Rb Dy S S Rb Dy S S Rb Dy S S Rb Dy S", "substrate_atoms": 160, "positions_from_the_learned_potential_A": [[-6.67, -5.56, 6.65], [-9.07, -4.97, 7.72], [-8.25, -1.86, 7.67], [-9.99, -3.09, 8.44], [-7.51, -0.18, 8.32], [-6.79, -4.27, 8.96], [-5.95, -1.17, 8.9], [-8.35, -0.59, 10.05], [-9.25, -3.45, 10.48], [-6.61, -2.81, 11.51], [-5.78, -5.47, 11.55], [-7.6, -0.89, 12.18], [-10.14, -3.78, 12.18], [-9.43, -2.07, 12.79], [-8.57, -4.73, 12.84], [-5.92, -4.11, 13.89], [-6.75, -1.22, 14.24], [-9.17, -0.6, 15.3], [-8.31, -3.26, 15.34], [-10.14, -4.44, 15.96], [-7.6, -1.56, 15.96], [-6.89, -5.63, 16.58], [-6.04, -2.51, 16.62], [-8.46, -1.89, 17.68], [-9.28, -4.78, 18.03], [-6.63, -4.16, 19.09], [-5.78, -1.04, 19.13], [-7.62, -2.22, 19.71], [-10.13, -5.11, 19.73], [-9.4, -3.42, 20.37], [-8.56, -0.3, 20.41], [-6.11, -5.36, 21.36], [-6.69, -2.65, 21.8], [-8.84, -1.94, 23.21], [-8.38, -4.69, 22.98], [-10.3, -5.89, 23.43], [-7.34, -3.14, 23.55], [-6.33, -1.54, 24.14], [-5.85, -4.37, 23.94], [-8.09, -3.63, 25.32], [-11.74, -5.56, 6.65], [-4.0, -4.97, 7.72], [-3.18, -1.86, 7.67], [-4.93, -3.09, 8.44], [-2.44, -0.18, 8.32], [-11.85, -4.27, 8.96], [-0.89, -1.17, 8.9], [-3.29, -0.59, 10.05], [-4.18, -3.45, 10.48], [-1.55, -2.81, 11.51], [-10.84, -5.47, 11.55], [-2.53, -0.89, 12.18], [-5.07, -3.78, 12.18], [-4.36, -2.07, 12.79], [-3.5, -4.73, 12.84], [-10.99, -4.11, 13.89], [-1.68, -1.22, 14.24], [-4.1, -0.6, 15.3], [-3.24, -3.26, 15.34], [-5.07, -4.44, 15.96], [-2.53, -1.56, 15.96], [-11.96, -5.63, 16.58], [-11.1, -2.51, 16.62], [-3.39, -1.89, 17.68], [-4.21, -4.78, 18.03], [-11.7, -4.16, 19.09], [-0.71, -1.04, 19.13], [-2.52, -2.24, 19.7], [-5.1, -5.11, 19.72], [-4.36, -3.41, 20.33], [-3.63, -0.37, 20.58], [-11.02, -5.47, 21.42], [-1.65, -2.83, 21.77], [-4.14, -2.45, 22.79], [-2.93, -5.01, 23.23], [-4.91, -6.25, 22.92], [-2.48, -3.12, 23.52], [-2.06, -1.22, 23.89], [-10.9, -3.8, 24.18], [-3.39, -3.27, 25.23], [-6.67, -11.34, 6.65], [-9.07, -10.75, 7.72], [-8.25, -7.64, 7.67], [-9.99, -8.87, 8.44], [-7.51, -5.95, 8.32], [-6.79, -10.05, 8.96], [-5.95, -6.95, 8.9], [-8.35, -6.37, 10.05], [-9.25, -9.23, 10.48], [-6.61, -8.59, 11.51], [-5.78, -11.25, 11.55], [-7.6, -6.67, 12.18], [-10.14, -9.56, 12.18], [-9.43, -7.85, 12.79], [-8.57, -10.51, 12.84], [-5.92, -9.89, 13.89], [-6.75, -7.0, 14.24], [-9.17, -6.38, 15.3], [-8.31, -9.04, 15.34], [-10.14, -10.22, 15.96], [-7.6, -7.33, 15.96], [-6.89, -11.41, 16.58], [-6.04, -8.29, 16.62], [-8.46, -7.67, 17.68], [-9.28, -10.56, 18.03], [-6.63, -9.93, 19.09], [-5.78, -6.82, 19.13], [-7.6, -8.01, 19.72], [-10.16, -10.89, 19.73], [-9.47, -9.17, 20.37], [-8.59, -6.1, 20.38], [-5.78, -11.25, 21.56], [-6.4, -8.07, 21.93], [-8.88, -7.57, 22.93], [-8.16, -10.25, 22.71], [-4.67, -0.3, 22.94], [-7.4, -8.67, 23.55], [-6.54, -7.1, 24.4], [-5.94, -9.76, 24.25], [-8.38, -9.19, 25.12], [-11.74, -11.34, 6.65], [-14.14, -10.75, 7.72], [-13.32, -7.64, 7.67], [-4.93, -8.87, 8.44], [-12.58, -5.95, 8.32], [-11.85, -10.05, 8.96], [-11.02, -6.95, 8.9], [-3.29, -6.37, 10.05], [-4.18, -9.23, 10.48], [-11.68, -8.59, 11.51], [-10.84, -11.25, 11.55], [-12.67, -6.67, 12.18], [-5.07, -9.56, 12.18], [-4.36, -7.85, 12.79], [-13.64, -10.51, 12.84], [-10.99, -9.89, 13.89], [-11.81, -7.0, 14.24], [-4.1, -6.38, 15.3], [-13.38, -9.04, 15.34], [-5.07, -10.22, 15.96], [-12.67, -7.33, 15.96], [-11.96, -11.41, 16.58], [-11.1, -8.29, 16.62], [-3.39, -7.67, 17.68], [-14.35, -10.56, 18.03], [-11.7, -9.93, 19.09], [-10.84, -6.82, 19.13], [-12.65, -7.98, 19.69], [-5.05, -10.9, 19.76], [-4.29, -9.19, 20.37], [-3.67, -6.18, 20.61], [-11.13, -11.21, 21.39], [-11.81, -7.77, 22.45], [-3.77, -7.83, 24.03], [-13.33, -10.17, 22.82], [-9.99, -0.11, 23.68], [-12.31, -8.96, 23.91], [-11.22, -7.57, 24.98], [-10.71, -10.05, 23.86], [-12.88, -10.32, 25.24], [-4.65, -2.89, 45.16], [-1.19, -2.19, 45.19], [-7.06, -4.13, 44.76], [-7.97, -1.43, 44.79], [-7.21, -4.06, 42.14], [-7.19, -11.04, 42.06], [-8.11, -1.36, 42.06], [-14.03, -10.25, 41.87], [-8.09, -1.39, 39.3], [-6.44, -4.46, 39.1], [-10.66, -2.53, 39.09], [-6.46, -11.38, 38.89], [-10.67, -2.52, 36.36], [-7.32, -1.74, 36.15], [-6.48, -11.37, 36.15], [-3.97, -0.96, 35.95], [-6.49, -11.36, 33.41], [-9.9, -2.88, 33.21], [-5.67, -4.8, 33.21], [-6.55, -2.1, 33.01], [-5.68, -4.79, 30.48], [-0.68, -0.14, 30.06], [-6.55, -2.1, 30.23], [-12.52, -10.98, 30.16], [-6.58, -1.96, 27.6], [-5.11, -4.93, 26.69], [-9.1, -3.26, 27.29], [-9.92, -0.64, 26.79], [-8.03, -10.6, 45.16], [-4.57, -9.9, 45.19], [-5.37, -0.28, 44.76], [-11.35, -9.13, 44.79], [-5.52, -0.21, 42.14], [-5.5, -7.19, 42.06], [-11.49, -9.07, 42.06], [-12.34, -6.39, 41.87], [-11.47, -9.09, 39.3], [-4.75, -0.61, 39.1], [-14.04, -10.23, 39.09], [-4.77, -7.53, 38.89], [-14.05, -10.23, 36.36], [-10.7, -9.45, 36.15], [-4.79, -7.52, 36.15], [-7.35, -8.66, 35.95], [-4.8, -7.51, 33.41], [-13.28, -10.58, 33.21], [-3.98, -0.95, 33.21], [-9.93, -9.8, 33.01], [-3.97, -0.94, 30.49], [-4.07, -7.79, 30.33], [-9.94, -9.82, 30.24], [-10.78, -7.15, 30.15], [-10.04, -9.83, 27.59], [-3.26, -1.13, 26.91], [-12.58, -10.88, 27.43], [-13.39, -8.24, 27.43], [-6.34, -6.75, 45.16], [-2.88, -6.05, 45.19], [-8.75, -7.98, 44.76], [-9.66, -5.28, 44.79], [-8.9, -7.91, 42.14], [-3.81, -3.33, 42.06], [-9.8, -5.21, 42.06], [-10.65, -2.54, 41.87], [-9.78, -5.24, 39.3], [-8.12, -8.31, 39.1], [-12.35, -6.38, 39.09], [-3.08, -3.68, 38.89], [-12.36, -6.38, 36.36], [-9.01, -5.6, 36.15], [-3.1, -3.66, 36.15], [-5.66, -4.81, 35.95], [-3.11, -3.66, 33.41], [-11.59, -6.73, 33.21], [-7.36, -8.65, 33.21], [-8.24, -5.95, 33.01], [-7.36, -8.66, 30.49], [-2.38, -4.04, 30.14], [-8.25, -5.96, 30.2], [-9.1, -3.25, 30.06], [-8.32, -5.99, 27.54], [-6.52, -8.82, 27.03], [-10.93, -7.2, 27.4], [-11.47, -4.57, 27.19]], "relaxed_positions_A": [[-6.67, -5.56, 6.65], [-9.07, -4.97, 7.72], [-8.25, -1.86, 7.67], [-9.99, -3.09, 8.44], [-7.51, -0.18, 8.32], [-6.79, -4.27, 8.96], [-5.95, -1.17, 8.9], [-8.35, -0.59, 10.05], [-9.25, -3.45, 10.48], [-6.61, -2.81, 11.51], [-5.78, -5.47, 11.55], [-7.6, -0.89, 12.18], [-10.14, -3.78, 12.18], [-9.43, -2.07, 12.79], [-8.57, -4.73, 12.84], [-5.92, -4.11, 13.89], [-6.75, -1.22, 14.24], [-9.17, -0.6, 15.3], [-8.31, -3.26, 15.34], [-10.14, -4.44, 15.96], [-7.6, -1.56, 15.96], [-6.89, -5.63, 16.58], [-6.04, -2.51, 16.62], [-8.46, -1.89, 17.68], [-9.28, -4.78, 18.03], [-6.63, -4.16, 19.09], [-5.78, -1.04, 19.13], [-7.59, -2.22, 19.77], [-10.13, -5.11, 19.72], [-9.43, -3.4, 20.28], [-8.55, -0.28, 20.39], [-6.09, -5.47, 21.32], [-6.55, -2.68, 21.78], [-8.72, -1.93, 23.04], [-8.47, -4.59, 22.47], [-10.05, -5.69, 23.53], [-7.38, -3.31, 23.41], [-6.22, -2.04, 24.3], [-6.07, -4.68, 23.84], [-8.43, -3.97, 24.95], [-11.74, -5.56, 6.65], [-4.0, -4.97, 7.72], [-3.18, -1.86, 7.67], [-4.93, -3.09, 8.44], [-2.44, -0.18, 8.32], [-11.85, -4.27, 8.96], [-0.89, -1.17, 8.9], [-3.29, -0.59, 10.05], [-4.18, -3.45, 10.48], [-1.55, -2.81, 11.51], [-10.84, -5.47, 11.55], [-2.53, -0.89, 12.18], [-5.07, -3.78, 12.18], [-4.36, -2.07, 12.79], [-3.5, -4.73, 12.84], [-10.99, -4.11, 13.89], [-1.68, -1.22, 14.24], [-4.1, -0.6, 15.3], [-3.24, -3.26, 15.34], [-5.07, -4.44, 15.96], [-2.53, -1.56, 15.96], [-11.96, -5.63, 16.58], [-11.1, -2.51, 16.62], [-3.39, -1.89, 17.68], [-4.21, -4.78, 18.03], [-11.7, -4.16, 19.09], [-0.71, -1.04, 19.13], [-2.54, -2.21, 19.73], [-5.1, -5.11, 19.7], [-4.39, -3.4, 20.27], [-3.5, -0.26, 20.34], [-10.96, -5.52, 21.44], [-1.64, -2.61, 21.72], [-4.04, -1.68, 22.75], [-3.49, -4.51, 22.69], [-4.74, -6.43, 22.77], [-2.65, -2.88, 23.37], [-1.75, -1.31, 24.1], [-11.32, -3.99, 23.98], [-3.65, -3.16, 24.99], [-6.67, -11.34, 6.65], [-9.07, -10.75, 7.72], [-8.25, -7.64, 7.67], [-9.99, -8.87, 8.44], [-7.51, -5.95, 8.32], [-6.79, -10.05, 8.96], [-5.95, -6.95, 8.9], [-8.35, -6.37, 10.05], [-9.25, -9.23, 10.48], [-6.61, -8.59, 11.51], [-5.78, -11.25, 11.55], [-7.6, -6.67, 12.18], [-10.14, -9.56, 12.18], [-9.43, -7.85, 12.79], [-8.57, -10.51, 12.84], [-5.92, -9.89, 13.89], [-6.75, -7.0, 14.24], [-9.17, -6.38, 15.3], [-8.31, -9.04, 15.34], [-10.14, -10.22, 15.96], [-7.6, -7.33, 15.96], [-6.89, -11.41, 16.58], [-6.04, -8.29, 16.62], [-8.46, -7.67, 17.68], [-9.28, -10.56, 18.03], [-6.63, -9.93, 19.09], [-5.78, -6.82, 19.13], [-7.61, -8.03, 19.75], [-10.14, -10.89, 19.73], [-9.5, -9.16, 20.33], [-8.57, -6.09, 20.29], [-5.74, -11.25, 21.55], [-6.6, -8.51, 21.75], [-8.89, -7.47, 22.72], [-8.78, -10.27, 22.83], [-5.46, -0.02, 23.57], [-7.65, -8.8, 23.42], [-6.49, -7.37, 24.07], [-6.47, -10.14, 24.2], [-8.67, -8.89, 25.06], [-11.74, -11.34, 6.65], [-14.14, -10.75, 7.72], [-13.32, -7.64, 7.67], [-4.93, -8.87, 8.44], [-12.58, -5.95, 8.32], [-11.85, -10.05, 8.96], [-11.02, -6.95, 8.9], [-3.29, -6.37, 10.05], [-4.18, -9.23, 10.48], [-11.68, -8.59, 11.51], [-10.84, -11.25, 11.55], [-12.67, -6.67, 12.18], [-5.07, -9.56, 12.18], [-4.36, -7.85, 12.79], [-13.64, -10.51, 12.84], [-10.99, -9.89, 13.89], [-11.81, -7.0, 14.24], [-4.1, -6.38, 15.3], [-13.38, -9.04, 15.34], [-5.07, -10.22, 15.96], [-12.67, -7.33, 15.96], [-11.96, -11.41, 16.58], [-11.1, -8.29, 16.62], [-3.39, -7.67, 17.68], [-14.35, -10.56, 18.03], [-11.7, -9.93, 19.09], [-10.84, -6.82, 19.13], [-12.61, -8.01, 19.86], [-5.05, -10.9, 19.76], [-4.29, -9.21, 20.38], [-3.63, -6.14, 20.46], [-11.06, -11.24, 21.41], [-12.79, -7.62, 22.31], [-3.86, -6.85, 24.75], [-14.19, -9.39, 23.79], [-9.8, -0.13, 23.98], [-12.71, -8.29, 24.37], [-11.13, -7.17, 24.88], [-11.33, -9.5, 23.79], [-12.58, -11.47, 24.81], [-4.5, -3.24, 44.87], [-1.04, -2.54, 44.9], [-6.91, -4.48, 44.47], [-7.81, -1.77, 44.5], [-7.05, -4.41, 41.85], [-7.03, -11.38, 41.77], [-7.96, -1.71, 41.77], [-13.87, -10.59, 41.58], [-7.94, -1.73, 39.01], [-6.28, -4.8, 38.8], [-10.5, -2.87, 38.8], [-6.31, -11.72, 38.6], [-10.52, -2.87, 36.07], [-7.17, -2.09, 35.86], [-6.32, -11.71, 35.86], [-3.82, -1.3, 35.66], [-6.33, -11.71, 33.12], [-9.74, -3.22, 32.92], [-5.52, -5.14, 32.92], [-6.39, -2.44, 32.72], [-5.53, -5.12, 30.16], [-0.53, -0.48, 29.93], [-6.4, -2.44, 30.01], [-12.39, -11.27, 29.77], [-6.46, -2.46, 27.34], [-4.88, -5.13, 26.57], [-9.02, -3.61, 27.19], [-9.83, -0.94, 26.74], [-7.88, -10.94, 44.87], [-4.42, -10.24, 44.9], [-5.22, -0.62, 44.47], [-11.19, -9.47, 44.5], [-5.37, -0.55, 41.85], [-5.34, -7.53, 41.77], [-11.34, -9.41, 41.77], [-12.18, -6.74, 41.58], [-11.32, -9.43, 39.01], [-4.59, -0.95, 38.8], [-13.88, -10.58, 38.8], [-4.62, -7.87, 38.6], [-13.89, -10.57, 36.07], [-10.55, -9.79, 35.86], [-4.63, -7.86, 35.86], [-7.19, -9.01, 35.66], [-4.65, -7.85, 33.12], [-13.12, -10.93, 32.92], [-3.83, -1.29, 32.92], [-9.77, -10.14, 32.72], [-3.86, -1.28, 30.18], [-3.93, -8.13, 29.88], [-9.79, -10.19, 29.97], [-10.64, -7.5, 29.8], [-9.85, -10.25, 27.24], [-2.99, -1.53, 26.96], [-12.36, -11.52, 27.04], [-12.99, -8.75, 26.61], [-6.19, -7.09, 44.87], [-2.73, -6.39, 44.9], [-8.6, -8.33, 44.47], [-9.5, -5.62, 44.5], [-8.74, -8.26, 41.85], [-3.65, -3.68, 41.77], [-9.65, -5.56, 41.77], [-10.49, -2.89, 41.58], [-9.63, -5.58, 39.01], [-7.97, -8.65, 38.8], [-12.19, -6.72, 38.8], [-2.93, -4.02, 38.6], [-12.2, -6.72, 36.07], [-8.86, -5.94, 35.86], [-2.94, -4.01, 35.86], [-5.51, -5.16, 35.66], [-2.96, -4.0, 33.12], [-11.43, -7.08, 32.92], [-7.21, -9.0, 32.92], [-8.08, -6.29, 32.72], [-7.23, -8.98, 30.15], [-2.23, -4.35, 29.96], [-8.04, -6.29, 30.0], [-8.96, -3.61, 29.86], [-8.05, -6.25, 27.27], [-6.54, -9.17, 26.83], [-10.45, -7.42, 27.17], [-11.35, -4.89, 26.98]], "largest_force_eV_per_A": 0.061}, "notes_on_the_results": {"warnings": ["In the slab of RbDyS₂, the elements' potentials have shifted from the bulk's by amounts that differ by 0.33 eV, and their mean places its edges.", "The joined cell has rearranged, moving an atom of F in CaPtF₆ by 2.7 Å, and another search could end elsewhere.", "The crystals have begun to react or mix, and the values include that. These atoms have lost at least half of their shortest bonds to their own crystal, and are bonded to the other: 1 F of CaPtF₆ (from Pt to Dy)."]}, "run_times": ["structure search with the learned potential PET-MAD and D3 (244 atoms): 779 s on 16 vCPUs (AMD EPYC).", "r²SCAN+rVV10 potentials and edges of a bulk crystal in our DFT code, 2 runs (4 to 8 atoms): 4 to 10 s each on 16 vCPUs (AMD EPYC, Intel Xeon).", "HSE06 band edges of a bulk crystal in our DFT code (8 atoms): 7 s on 16 vCPUs (AMD EPYC).", "HSE06 band edges of a bulk crystal in our DFT code (4 atoms): 16 s on 16 vCPUs (AMD EPYC).", "r²SCAN+rVV10 relaxation of a slab in our DFT code, 4 runs (84 to 244 atoms): 83 to 3,907 s each on 16 vCPUs (Intel Xeon).", "r²SCAN+rVV10 single point of a slab in our DFT code, 3 runs (84 to 244 atoms): 63 to 427 s each on 16 vCPUs (Intel Xeon)."]}